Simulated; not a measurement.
{"material": "Pbam Ti₉Se₂(100) on I4/mmm Ba₂ZnN₂(110)", "family": "metals on semiconductors and insulators", "design": {"substrate": "Ba2ZnN2", "film": "Ti9Se2", "fit": 1}, "method": "One abrupt interface between two stoichiometric slabs in vacuum, at 0 K, with the film strained to the substrate. Indices are on the axes of each space group's standard setting. Each crystal was relaxed beforehand in r²SCAN+rVV10 in VASP. The learned potential PET-MAD ranked its faces and endings, and with D3 chose the arrangement, and but for magnetic metals and some other magnets set the film's thinning and inner displacements and each slab's far face, which DFT holds as they are. r²SCAN+rVV10 in our DFT code (PAW, 480 eV, dipole correction) relaxed up to 6 Å on each side of the interface, and the same atoms of each slab alone, for up to three pairs of endings. The values are those of the pair with the highest work of separation less the cost of its two cuts, which is the potential's less what the bare slabs gain in DFT. Band edges are those of the unstrained bulk crystals in HSE06, plus any spin–orbit shift from r²SCAN in VASP, lined up by the atoms' potentials in each slab's middle, and followed to the interface along any field there.", "check_against_measurements": {"summary": "The barriers were compared with published measurements on 249 pairs, whatever face was measured and with a pair's two barriers related by its measured gap, and were 0.45 eV off for electrons and 0.53 for holes (root mean square), with the largest misses on wide gaps. Their differences between two substrates under one metal beat predicting none, though for electrons only narrowly without the gaps of over 5 eV, but those between two metals on one substrate didn't: they were 0.44 eV off against 0.38, though 70% of those measured at 0.2 eV or more had the right sign. The works were compared with those of 62 pairs, mostly from liquid drops on ceramics or glass and then raised by 28% (the median by which the solid metals' calculated surface energies exceed their liquids' measured surface tensions), and were 0.76 J/m² too high on average, most of all on nitrides, SiC and diamond, and their differences were worse than predicting none (1.04 against 0.54 J/m²). The dipole is unchecked. Where two metals' barriers were calculated to differ by 0.65 eV or more, the measured difference was typically a third of that, so a ranking of metals is the calculation's, and may not hold in real contacts. The 25 electron barriers that were calculated at 0.6 eV or less, with 1.5 eV or more for holes, were 0.5 eV too low on average. About a fifth of the library was added after this comparison: most of its magnets, ordered alloys and semimetals, every crystal of over 24 atoms, and those with Pr, Nd or a noble gas. Eleven electron barriers with those metals, seven of them Cr's, were then 0.77 eV off, or 0.43 without Cr on BN, which was 2.2 eV too low. Three more were stopped unfinished.", "properties": {"electron barrier": {"bar": "missed, with an error in a change of substrate of 0.63 eV, against a bar of 0.40 and 1.31 for predicting no change", "least_change_taken_as_resolved": "0.65 eV"}, "hole barrier": {"bar": "missed, with an error in a change of substrate of 0.80 eV, against a bar of 0.40 and 1.71 for predicting no change", "least_change_taken_as_resolved": "0.8 eV"}}, "failed": {"a barrier's change between two metals on one substrate": "an error of 0.44 eV, against a bar of 0.40 and 0.38 for predicting no change", "work of separation": "an error in a change of 1.04 J/m², against a bar of 0.45 and 0.54 for predicting no change"}}, "known_limit": "Against measurements of liquid metals on crystals with a gap, this method's works of separation did worse than predicting no change. They are those of ideal, clean faces, and can be many times the measured ones, above all on diamond, SiC and nitrides. Our DFT code often warns that a k-mesh, which is shifted off Γ, lacks the crystal's symmetry. For 107 bulk crystals with that warning, the HSE06 gaps were within 0.1 eV of VASP's. Its effect on the slabs is untested.", "warnings": ["Nothing tests how far the two crystals would react in time, or whether this interface could be grown. Other faces, endings or oxygen contents can give very different values."], "caution": "Some of these results are doubtful; see the notes after them.", "substrate": {"formula": "Ba2ZnN2", "space_group": "I4/mmm", "lattice_lengths_A": [4.146, 4.146, 12.914], "face": "(110)", "cells_in_the_ending": 1, "outer_planes_before_relaxing": "Ba₂ZnN₂, Ba₂ZnN₂ at 2.9 Å", "on_the_relaxed_bare_face": "each element's outermost atom lies at a depth of 0.0 Å for Ba, 0.0 Å for Zn and 0.1 Å for N", "hse06_gap_eV": 1.18, "r2scan_rvv10_gap_without_spin_orbit_coupling_eV": 0.67, "spin_orbit_coupling_included": true, "bare_ionisation_energy_eV": 3.3, "bare_electron_affinity_eV": 2.12}, "film": {"formula": "Ti9Se2", "space_group": "Pbam", "lattice_lengths_A": [6.796, 15.381, 3.469], "face": "(100)", "cells_in_the_ending": 1, "outer_planes_before_relaxing": "Ti, Ti₂ at 0.8 Å, Ti₂ at 1.2 Å, Ti₂ at 2.0 Å (the cut goes through a plane of Ti₂, and leaves it partly filled, with Ti)", "on_the_relaxed_bare_face": "each element's outermost atom lies at a depth of 0.0 Å for Ti and 2.2 Å for Se", "note": "The lattice lengths are the unstrained crystal's, and the bare levels the strained film's.", "bare_work_function_eV": 3.77}, "fit": "2 cells of Ti₉Se₂(100) on 3 of Ba₂ZnN₂(110), with [001] along [1-1-1], in 113.6 Å² and 208 atoms; the film is strained by +4.3% and +2.1% in the plane and −2.8% along its normal", "values": {"electron_barrier_eV": -0.1, "hole_barrier_eV": 1.28, "work_of_separation_J_per_m2": 2.56, "shortest_distance_across_A": 1.83, "interface_dipole_eV": 1.75}, "standard_errors": {"work_of_separation_J_per_m2": 0.02, "electron_barrier_eV": 0.2, "hole_barrier_eV": 0.2, "interface_dipole_eV": 0.29, "shortest_distance_across_A": 0.01}, "definitions": {"electron_barrier_eV": "The substrate's conduction edge less the Fermi level.", "hole_barrier_eV": "The Fermi level less the substrate's valence edge.", "work_of_separation_J_per_m2": "The energy to part the interface into two relaxed slabs, with the film still strained.", "shortest_distance_across_A": "The shortest distance between an atom of the substrate and one of the film.", "interface_dipole_eV": "How far joining raises the film's levels against the substrate's, from where a common vacuum level puts them.", "standard_errors": "Rough allowances for tied endings, a field in a slab, charge in r²SCAN's bands or a semimetal's gap on the k-mesh. They aren't statistical, and leave out the method's own error."}, "search": ["the learned potential PET-MAD, with D3's dispersion, relaxed 30 placings of 3 pairs of endings, and has a work of separation of 2.76 J/m² for this one", "Ba₂ZnN₂ ends, before relaxing and in one cell of its face, in Ba₂ZnN₂, Ba₂ZnN₂ at 2.9 Å", "Ti₉Se₂ ends, before relaxing and in one cell of its face, in Ti, Ti₂ at 0.8 Å, Ti₂ at 1.2 Å, Ti₂ at 2.0 Å (the cut goes through a plane of Ti₂, and leaves it partly filled, with Ti)"], "other_endings": ["in the same DFT with Ti₉Se₂ ending in Ti, Ti at 0.4 Å, Ti₂ at 1.2 Å, TiSe₂ at 1.9 Å (the cut goes through a plane of Ti₂, and leaves it partly filled, with Ti), which ranks 0.01 J/m² behind: electron barrier −0.11 eV, hole barrier 1.29 eV, dipole +1.33 eV and work of separation 2.52 J/m², with a bare work function of 3.35 eV for Ti₉Se₂ and Ti–N nearest across (its joined cell's furthest atom, of N, moved 2.57 Å; less sure, for charge in r²SCAN's own bands, a negative barrier, a rearranged joined cell and the start of a reaction or of mixing)", "in the same DFT with Ti₉Se₂ ending in Ti, TiSe₂ at 0.7 Å, Ti₂ at 1.4 Å, Ti₂ at 2.2 Å (the cut goes through a plane of Ti₂, and leaves it partly filled, with Ti), which ranks 0.40 J/m² behind: electron barrier −0.06 eV, hole barrier 1.25 eV, dipole +1.79 eV and work of separation 2.17 J/m², with a bare work function of 3.84 eV for Ti₉Se₂ and Ti–N nearest across (its joined cell's furthest atom, of N, moved 3.20 Å; less sure, for charge in r²SCAN's own bands, a negative barrier, a rearranged joined cell and the start of a reaction or of mixing)", "another pair of endings ties with the first, in this ranking or in the potential's alone, so its values could have come first"], "bonding": "shortest distance across 1.83 Å (Ti–N, the film's atom first); contacts within 1.17 times their covalent radii and 0.7 Å of both atoms' shortest: Ti–N 8.8 per nm² at 1.83–2.06 Å, Ti–Zn 2.6 per nm² at 2.53–3.08 Å, Ti–Ba 2.6 per nm² at 3.27–3.62 Å", "structure": {"cell_A": [[2.932, 6.457, 0.0], [-14.658, 6.457, 0.0], [0.0, 0.0, 50.4]], "symbols": "Ba Ba Zn N N Ba Ba Zn N N Ba Ba Zn N N Ba Ba Zn N N Ba Ba Zn N N Ba Ba Zn N N Ba Ba Zn N N Ba Ba Zn N N Ba Ba Zn N N Ba Ba Zn N N Ba Ba Zn N N Ba Ba Zn N N Ba Ba Zn N N Ba Ba Zn N N Ba Ba Zn N N Ba Ba Zn N N Ba Ba Zn N N Ba Ba Zn N N Ba Ba Zn N N Ba Ba Zn N N Ba Ba Zn N N Ba Ba Zn N N Ba Ba Zn N N Ba Ba Zn N N Ti Se Ti Se Ti Ti Ti Ti Ti Ti Ti Ti Se Ti Se Ti Ti Ti Ti Ti Ti Ti Ti Se Ti Se Ti Ti Ti Ti Ti Ti Ti Ti Se Ti Se Ti Ti Ti Ti Ti Ti Ti Ti Se Ti Se Ti Ti Ti Ti Ti Ti Ti Ti Se Ti Se Ti Ti Ti Ti Ti Ti Ti Ti Se Ti Se Ti Ti Ti Ti Ti Ti Ti Ti Se Ti Se Ti Ti Ti Ti Ti Ti Ti", "substrate_atoms": 120, "positions_from_the_learned_potential_A": [[-8.79, 4.37, 7.65], [-8.79, 8.55, 7.65], [-5.87, 6.45, 7.67], [-5.87, 8.27, 7.79], [-8.82, 11.09, 7.79], [-8.8, 10.92, 10.56], [-5.86, 8.46, 10.56], [-8.8, 6.46, 10.47], [-8.8, 8.28, 10.46], [-8.81, 4.64, 10.46], [-8.79, 4.45, 13.48], [-8.79, 8.46, 13.48], [-5.86, 6.46, 13.48], [-5.86, 8.28, 13.48], [-8.79, 11.09, 13.48], [-8.79, 10.91, 16.41], [-5.86, 8.46, 16.41], [-8.79, 6.46, 16.41], [-8.79, 8.28, 16.41], [-8.79, 4.63, 16.41], [-8.79, 4.45, 19.34], [-8.79, 8.46, 19.34], [-5.86, 6.46, 19.34], [-5.86, 8.28, 19.34], [-8.79, 11.09, 19.34], [-8.79, 10.91, 22.27], [-5.86, 8.46, 22.27], [-8.79, 6.46, 22.27], [-8.79, 8.28, 22.27], [-8.79, 4.63, 22.27], [-8.78, 4.39, 25.21], [-8.74, 8.41, 25.05], [-5.91, 6.34, 25.42], [-5.86, 8.19, 25.4], [-8.79, 11.08, 25.32], [-8.8, 11.06, 28.04], [-5.69, 8.14, 28.21], [-8.7, 6.3, 28.62], [-9.58, 8.81, 29.9], [-9.01, 4.23, 28.87], [-11.72, 10.82, 7.65], [0.0, 2.09, 7.65], [-11.74, 6.45, 7.67], [-11.73, 8.27, 7.79], [-0.02, 4.64, 7.79], [-0.0, 4.46, 10.56], [-11.73, 8.46, 10.56], [2.93, 6.46, 10.47], [-0.01, 1.82, 10.46], [-11.74, 11.09, 10.46], [-11.73, 10.91, 13.48], [-0.0, 2.01, 13.48], [-11.73, 6.46, 13.48], [-11.73, 8.28, 13.48], [-0.0, 4.63, 13.48], [0.0, 4.45, 16.41], [-11.73, 8.46, 16.41], [0.0, 0.0, 16.41], [0.0, 1.82, 16.41], [-11.73, 11.09, 16.41], [-11.73, 10.91, 19.34], [-0.0, 2.01, 19.34], [-11.73, 6.46, 19.34], [-11.73, 8.28, 19.34], [-0.0, 4.63, 19.34], [0.0, 4.45, 22.27], [-11.73, 8.46, 22.27], [0.0, 0.0, 22.27], [-0.0, 1.82, 22.27], [-11.73, 11.09, 22.27], [-11.69, 10.98, 25.08], [0.04, 2.08, 25.16], [-11.68, 6.46, 25.2], [-11.66, 8.29, 25.18], [-0.01, 4.73, 25.07], [0.02, 4.98, 27.7], [-11.57, 8.6, 27.88], [0.1, 0.37, 28.49], [0.17, 2.28, 28.04], [-11.81, 11.35, 28.12], [-2.93, 4.37, 7.65], [-2.93, 8.55, 7.65], [-0.01, 6.45, 7.67], [-2.94, 1.81, 7.79], [-5.89, 4.64, 7.79], [-5.87, 4.46, 10.56], [-2.93, 2.0, 10.56], [-2.94, 6.46, 10.47], [-2.94, 8.28, 10.46], [-2.94, 4.64, 10.46], [-2.93, 4.45, 13.48], [-2.93, 8.46, 13.48], [0.0, 6.46, 13.48], [-2.93, 1.82, 13.48], [-5.86, 4.63, 13.48], [-5.86, 4.45, 16.41], [-2.93, 2.01, 16.41], [-2.93, 6.46, 16.41], [-2.93, 8.28, 16.41], [-2.93, 4.63, 16.41], [-2.93, 4.45, 19.34], [-2.93, 8.46, 19.34], [0.0, 6.46, 19.34], [-2.93, 1.82, 19.34], [-5.86, 4.63, 19.34], [-5.86, 4.45, 22.27], [-2.93, 2.01, 22.27], [-2.93, 6.46, 22.27], [-2.93, 8.28, 22.27], [-2.93, 4.63, 22.27], [-3.04, 4.48, 24.99], [-2.96, 8.38, 25.19], [-0.0, 6.57, 25.09], [-2.93, 1.9, 25.4], [-5.97, 4.49, 25.45], [-6.16, 4.26, 28.5], [-2.84, 2.36, 28.09], [-3.06, 6.08, 28.15], [-2.75, 8.03, 28.84], [-2.2, 5.33, 29.89], [-6.56, 3.43, 42.75], [-12.92, 6.25, 42.26], [-6.26, 9.11, 42.11], [-4.21, 2.41, 42.21], [-10.62, 5.23, 41.64], [-0.31, 6.48, 41.63], [-3.35, 7.84, 40.85], [-0.34, 0.69, 41.01], [-7.73, 3.96, 40.37], [-10.62, 11.05, 40.37], [-7.57, 9.7, 39.76], [-3.3, 2.0, 39.69], [-11.45, 5.6, 39.12], [0.98, 5.93, 39.18], [-5.66, 3.05, 38.88], [-13.87, 6.65, 38.43], [-5.18, 8.65, 38.32], [-2.11, 7.3, 37.6], [-9.38, 4.7, 37.61], [-2.05, 1.47, 37.2], [-9.44, 10.52, 37.2], [2.13, 5.39, 36.47], [-6.48, 3.38, 36.36], [-13.01, 6.27, 35.88], [-6.35, 9.16, 35.75], [-4.09, 2.35, 35.62], [-10.62, 5.21, 35.11], [-0.14, 6.45, 35.15], [-3.27, 7.83, 34.31], [-0.32, 0.91, 34.28], [-7.68, 3.93, 33.78], [-10.6, 11.05, 33.95], [-7.49, 9.62, 33.04], [-3.36, 1.75, 33.03], [-11.37, 5.54, 32.54], [1.47, 5.61, 32.74], [-5.58, 3.07, 32.19], [-13.68, 6.74, 31.66], [-5.19, 8.65, 31.75], [-2.33, 7.32, 30.46], [-9.33, 4.66, 30.62], [-1.77, 0.95, 30.91], [-9.79, 10.35, 31.0], [-12.23, 11.39, 29.97], [-5.09, 6.66, 42.75], [-11.45, 9.48, 42.26], [-7.72, 5.89, 42.11], [-2.75, 5.63, 42.21], [-9.15, 8.46, 41.64], [-1.77, 3.25, 41.63], [-4.81, 4.61, 40.85], [1.13, 3.92, 41.01], [-6.26, 7.18, 40.37], [-12.08, 7.82, 40.37], [-9.04, 6.47, 39.76], [-1.83, 5.23, 39.69], [-9.98, 8.83, 39.12], [-0.49, 2.7, 39.18], [-4.2, 6.28, 38.88], [-12.41, 9.88, 38.43], [-6.65, 5.42, 38.32], [-3.58, 4.07, 37.6], [-7.92, 7.93, 37.61], [-0.58, 4.7, 37.2], [-10.9, 7.29, 37.2], [0.67, 2.16, 36.47], [-5.01, 6.61, 36.36], [-11.54, 9.5, 35.88], [-7.82, 5.93, 35.75], [-2.63, 5.58, 35.62], [-9.09, 8.43, 35.2], [-1.72, 3.21, 35.04], [-4.76, 4.58, 34.32], [0.94, 3.8, 34.45], [-6.25, 7.17, 33.82], [-11.96, 7.66, 34.04], [-8.94, 6.39, 33.06], [-1.68, 5.44, 33.19], [-9.98, 8.75, 32.88], [-0.78, 2.91, 32.41], [-4.16, 6.32, 32.34], [-12.45, 9.46, 32.04], [-6.62, 5.49, 31.72], [-3.09, 4.21, 31.2], [-8.1, 7.86, 30.74], [-0.43, 5.09, 30.8], [-10.89, 7.5, 30.85], [0.47, 2.43, 29.89]], "relaxed_positions_A": [[-8.79, 4.37, 7.65], [-8.79, 8.55, 7.65], [-5.87, 6.45, 7.67], [-5.87, 8.27, 7.79], [-8.82, 11.09, 7.79], [-8.8, 10.92, 10.56], [-5.86, 8.46, 10.56], [-8.8, 6.46, 10.47], [-8.8, 8.28, 10.46], [-8.81, 4.64, 10.46], [-8.79, 4.45, 13.48], [-8.79, 8.46, 13.48], [-5.86, 6.46, 13.48], [-5.86, 8.28, 13.48], [-8.79, 11.09, 13.48], [-8.79, 10.91, 16.41], [-5.86, 8.46, 16.41], [-8.79, 6.46, 16.41], [-8.79, 8.28, 16.41], [-8.79, 4.63, 16.41], [-8.79, 4.45, 19.34], [-8.79, 8.46, 19.34], [-5.86, 6.46, 19.34], [-5.86, 8.28, 19.34], [-8.79, 11.09, 19.34], [-8.79, 10.91, 22.27], [-5.86, 8.46, 22.27], [-8.79, 6.46, 22.27], [-8.79, 8.28, 22.27], [-8.79, 4.63, 22.27], [-8.77, 4.45, 25.26], [-8.74, 8.42, 25.08], [-5.91, 6.35, 25.36], [-5.86, 8.2, 25.34], [-8.79, 11.11, 25.28], [-8.83, 11.13, 28.02], [-5.75, 8.16, 28.19], [-8.81, 6.33, 28.47], [-9.54, 8.74, 29.91], [-9.03, 4.24, 28.8], [-11.72, 10.82, 7.65], [0.0, 2.09, 7.65], [-11.74, 6.45, 7.67], [-11.73, 8.27, 7.79], [-0.02, 4.64, 7.79], [-0.0, 4.46, 10.56], [-11.73, 8.46, 10.56], [2.93, 6.46, 10.47], [-0.01, 1.82, 10.46], [-11.74, 11.09, 10.46], [-11.73, 10.91, 13.48], [0.0, 2.01, 13.48], [-11.73, 6.46, 13.48], [-11.73, 8.28, 13.48], [0.0, 4.63, 13.48], [0.0, 4.45, 16.41], [-11.73, 8.46, 16.41], [0.0, 0.0, 16.41], [0.0, 1.82, 16.41], [-11.73, 11.09, 16.41], [-11.73, 10.91, 19.34], [0.0, 2.01, 19.34], [-11.73, 6.46, 19.34], [-11.73, 8.28, 19.34], [0.0, 4.63, 19.34], [0.0, 4.45, 22.27], [-11.73, 8.46, 22.27], [0.0, 0.0, 22.27], [0.0, 1.82, 22.27], [-11.73, 11.09, 22.27], [-11.69, 11.03, 25.12], [0.04, 2.05, 25.19], [-11.67, 6.49, 25.18], [-11.68, 8.33, 25.14], [0.01, 4.73, 25.05], [-0.03, 4.98, 27.7], [-11.53, 8.58, 27.85], [0.09, 0.38, 28.44], [0.17, 2.28, 28.05], [-11.83, 11.38, 28.06], [-2.93, 4.37, 7.65], [-2.93, 8.55, 7.65], [-0.01, 6.45, 7.67], [-2.94, 1.81, 7.79], [-5.89, 4.64, 7.79], [-5.87, 4.46, 10.56], [-2.93, 2.0, 10.56], [-2.94, 6.46, 10.47], [-2.94, 8.28, 10.46], [-2.94, 4.64, 10.46], [-2.93, 4.45, 13.48], [-2.93, 8.46, 13.48], [0.0, 6.46, 13.48], [-2.93, 1.82, 13.48], [-5.86, 4.63, 13.48], [-5.86, 4.45, 16.41], [-2.93, 2.01, 16.41], [-2.93, 6.46, 16.41], [-2.93, 8.28, 16.41], [-2.93, 4.63, 16.41], [-2.93, 4.45, 19.34], [-2.93, 8.46, 19.34], [0.0, 6.46, 19.34], [-2.93, 1.82, 19.34], [-5.86, 4.63, 19.34], [-5.86, 4.45, 22.27], [-2.93, 2.01, 22.27], [-2.93, 6.46, 22.27], [-2.93, 8.28, 22.27], [-2.93, 4.63, 22.27], [-3.04, 4.48, 25.03], [-2.96, 8.36, 25.24], [0.0, 6.56, 25.07], [-2.93, 1.9, 25.36], [-5.95, 4.51, 25.34], [-6.17, 4.29, 28.5], [-2.83, 2.34, 28.15], [-3.06, 6.15, 28.11], [-2.79, 8.07, 28.8], [-2.33, 5.33, 29.9], [-6.51, 3.37, 42.8], [-12.87, 6.19, 42.3], [-6.22, 9.05, 42.15], [-4.17, 2.35, 42.25], [-10.57, 5.17, 41.68], [-0.26, 6.42, 41.67], [-3.3, 7.78, 40.89], [-0.3, 0.63, 41.05], [-7.68, 3.89, 40.41], [-10.57, 10.98, 40.41], [-7.53, 9.64, 39.8], [-3.25, 1.94, 39.74], [-11.41, 5.54, 39.16], [1.02, 5.86, 39.22], [-5.62, 2.99, 38.92], [-13.83, 6.59, 38.47], [-5.14, 8.59, 38.36], [-2.07, 7.24, 37.64], [-9.34, 4.64, 37.65], [-2.01, 1.41, 37.24], [-9.4, 10.46, 37.24], [2.18, 5.33, 36.51], [-6.44, 3.32, 36.4], [-12.96, 6.21, 35.92], [-6.31, 9.1, 35.79], [-4.05, 2.29, 35.66], [-10.6, 5.14, 35.13], [-0.09, 6.36, 35.11], [-3.27, 7.79, 34.38], [-0.34, 0.82, 34.24], [-7.65, 3.91, 33.85], [-10.59, 11.02, 33.97], [-7.49, 9.61, 33.04], [-3.29, 1.75, 33.03], [-11.39, 5.52, 32.52], [1.41, 5.53, 32.64], [-5.58, 3.02, 32.2], [-13.74, 6.67, 31.66], [-5.21, 8.68, 31.73], [-2.42, 7.31, 30.45], [-9.28, 4.66, 30.56], [-1.7, 0.94, 30.89], [-9.77, 10.31, 30.96], [-12.28, 11.34, 29.92], [-5.05, 6.6, 42.8], [-11.41, 9.42, 42.3], [-7.68, 5.83, 42.15], [-2.7, 5.57, 42.25], [-9.11, 8.4, 41.68], [-1.73, 3.19, 41.67], [-4.77, 4.55, 40.89], [1.17, 3.86, 41.05], [-6.22, 7.12, 40.41], [-12.04, 7.76, 40.41], [-9.0, 6.41, 39.8], [-1.79, 5.17, 39.74], [-9.94, 8.77, 39.16], [-0.45, 2.64, 39.22], [-4.15, 6.22, 38.92], [-12.36, 9.82, 38.47], [-6.61, 5.36, 38.36], [-3.54, 4.01, 37.64], [-7.88, 7.87, 37.65], [-0.54, 4.64, 37.24], [-10.86, 7.23, 37.24], [0.71, 2.1, 36.51], [-4.97, 6.55, 36.4], [-11.5, 9.44, 35.92], [-7.78, 5.87, 35.79], [-2.59, 5.51, 35.66], [-9.05, 8.39, 35.22], [-1.65, 3.15, 35.05], [-4.75, 4.53, 34.37], [1.01, 3.72, 34.46], [-6.3, 7.14, 33.84], [-11.98, 7.63, 34.03], [-8.93, 6.33, 33.06], [-1.75, 5.37, 33.16], [-9.94, 8.72, 32.88], [-0.69, 2.89, 32.4], [-4.18, 6.31, 32.41], [-12.35, 9.48, 32.05], [-6.65, 5.45, 31.69], [-3.18, 4.23, 31.24], [-8.06, 7.83, 30.84], [-0.49, 5.09, 30.73], [-10.9, 7.54, 30.8], [0.58, 2.48, 29.89]], "largest_force_eV_per_A": 0.067}, "notes_on_the_results": {"warnings": ["The Fermi level has reached r²SCAN's own conduction band, whose carriers hold it back, so the barriers are less sure. The edges are read just behind the relaxed atoms.", "A negative barrier's size isn't reliable, since the edges were corrected after the charge had settled, and the k-mesh misses the band's extremum. It means that there is little or no barrier, and that the other is about the gap.", "The joined cell has rearranged, moving an atom of N in Ba₂ZnN₂ by 2.0 Å, and another search could end elsewhere.", "The crystals have begun to react or mix, and the values include that. These atoms have lost at least half of their shortest bonds to their own crystal, and are bonded to the other: 1 Zn of Ba₂ZnN₂ (from N to Ti) and 1 N of Ba₂ZnN₂ (from Zn to Ti)."]}, "run_times": ["structure search with the learned potential PET-MAD and D3 (208 atoms): 618 s on 16 vCPUs (AMD EPYC).", "r²SCAN+rVV10 potentials and edges of a bulk crystal in our DFT code (5 atoms): 5 s on 16 vCPUs (AMD EPYC).", "HSE06 band edges of a bulk crystal in our DFT code (5 atoms): 9 s on 16 vCPUs (Intel Xeon).", "r²SCAN+rVV10 relaxation of a slab in our DFT code, 7 runs (88 to 208 atoms): 290 to 3,451 s each on 16 vCPUs (Intel Xeon).", "r²SCAN+rVV10 single point of a slab in our DFT code, 3 runs (208 atoms): 258 to 389 s each on 60 vCPUs (AMD EPYC, Intel Xeon).", "r²SCAN+rVV10 single point of a slab in our DFT code, 4 runs (88 to 120 atoms): 196 to 308 s each on 16 vCPUs (Intel Xeon)."]}